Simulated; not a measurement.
{"material": "R-3 ZnGeO₃(0001) on P4₂/mbc SeO₂(100)", "family": "junctions of semiconductors and insulators", "design": {"substrate": "SeO2", "film": "ZnGeO3", "fit": 1}, "method": "One abrupt interface between two stoichiometric slabs in vacuum, at 0 K, with the film strained to the substrate. Indices are on the axes of each space group's standard setting. Each crystal was relaxed beforehand in r²SCAN+rVV10 in VASP. The learned potential PET-MAD ranked its faces and endings, and with D3 chose the arrangement, and but for magnetic metals and some other magnets set the film's thinning and inner displacements and each slab's far face, which DFT holds as they are. r²SCAN+rVV10 in our DFT code (PAW, 480 eV, dipole correction) relaxed up to 6 Å on each side of the interface, and the same atoms of each slab alone, for up to three pairs of endings. The values are those of the pair with the highest work of separation less the cost of its two cuts, which is the potential's less what the bare slabs gain in DFT. Band edges are those of the unstrained bulk crystals in HSE06, plus any spin–orbit shift from r²SCAN in VASP, lined up by the atoms' potentials in each slab's middle, and followed to the interface along any field there.", "check_against_measurements": {"summary": "The valence offsets were compared with published measurements on 103 pairs, whatever face was measured, and the conduction offsets on 40, many of them derived from measured gaps. They were 0.91 and 0.93 eV off (root mean square). Half of the valence offsets were within 0.38 eV, but 19 missed by over 1 eV, and the worst by 3.9 eV. Sorted afterwards, those with a face that is said to be made neutral by a partly filled plane, or with a warning of a field, did no better than predicting no change, and those with a gap of over 6 eV were about 1.2 eV off. The work and the dipole are unchecked. About a fifth of the library was added after this comparison: most of its magnets, ordered alloys and semimetals, every crystal of over 24 atoms, and those with Pr, Nd or a noble gas.", "properties": {"valence offset": {"bar": "missed, with a mean error in a change of 0.92 eV, against a bar of 0.35 and 1.76 for predicting no change", "least_change_taken_as_resolved": "0.95 eV"}, "conduction offset": {"bar": "missed, with a mean error in a change of 0.70 eV, against a bar of 0.35 and 1.42 for predicting no change", "least_change_taken_as_resolved": "0.95 eV"}}}, "known_limit": "Our DFT code often warns that a k-mesh, which is shifted off Γ, lacks the crystal's symmetry. For 107 bulk crystals with that warning, the HSE06 gaps were within 0.1 eV of VASP's. Its effect on the slabs is untested.", "warnings": ["Nothing tests how far the two crystals would react in time, or whether this interface could be grown. Other faces, endings or oxygen contents can give very different values."], "substrate": {"formula": "SeO2", "space_group": "P4_2/mbc", "lattice_lengths_A": [8.244, 8.244, 5.059], "face": "(100)", "cells_in_the_ending": 1, "outer_planes_before_relaxing": "O, SeO₂ at 1.6 Å, SeO at 2.1 Å, SeO at 3.1 Å", "on_the_relaxed_bare_face": "each element's outermost atom lies at a depth of 0.0 Å for O and 1.6 Å for Se", "hse06_gap_eV": 5.02, "r2scan_rvv10_gap_without_spin_orbit_coupling_eV": 4.0, "spin_orbit_coupling_included": true, "bare_ionisation_energy_eV": 9.14, "bare_electron_affinity_eV": 4.13}, "film": {"formula": "ZnGeO3", "space_group": "R-3", "lattice_lengths_A": [4.965, 4.965, 13.788], "face": "(0001)", "cells_in_the_ending": 1, "outer_planes_before_relaxing": "Zn, O₃ at 0.8 Å, Ge₂ at 1.8 Å, O₃ at 2.9 Å", "on_the_relaxed_bare_face": "each element's outermost atom lies at a depth of 0.0 Å for Zn, 0.3 Å for O and 1.3 Å for Ge", "note": "The lattice lengths are the unstrained crystal's, and the bare levels the strained film's.", "hse06_gap_eV": 4.46, "r2scan_rvv10_gap_without_spin_orbit_coupling_eV": 3.2, "spin_orbit_coupling_included": true, "bare_ionisation_energy_eV": 7.54, "bare_electron_affinity_eV": 3.08}, "fit": "2 cells of ZnGeO₃(0001) on 1 of SeO₂(100), with [1-210] along [001], in 41.7 Å² and 140 atoms; the film is strained by +1.9% and −4.2% in the plane and +1.0% along its normal", "values": {"valence_offset_eV": 2.47, "conduction_offset_eV": 1.91, "work_of_separation_J_per_m2": 0.34, "shortest_distance_across_A": 2.06, "interface_dipole_eV": 0.87, "alignment": "staggered (type II), with the lower conduction edge in SeO₂ and the higher valence edge in ZnGeO₃"}, "standard_errors": {}, "definitions": {"valence_offset_eV": "The film's valence edge less the substrate's.", "conduction_offset_eV": "The film's conduction edge less the substrate's.", "work_of_separation_J_per_m2": "The energy to part the interface into two relaxed slabs, with the film still strained.", "shortest_distance_across_A": "The shortest distance between an atom of the substrate and one of the film.", "interface_dipole_eV": "How far joining raises the film's levels against the substrate's, from where a common vacuum level puts them."}, "search": ["the learned potential PET-MAD, with D3's dispersion, relaxed 32 placings, and has a work of separation of 0.50 J/m² for this one", "SeO₂ ends, before relaxing and in one cell of its face, in O, SeO₂ at 1.6 Å, SeO at 2.1 Å, SeO at 3.1 Å", "ZnGeO₃ ends, before relaxing and in one cell of its face, in Zn, O₃ at 0.8 Å, Ge₂ at 1.8 Å, O₃ at 2.9 Å"], "other_endings": [], "bonding": "shortest distance across 2.06 Å (Zn–O, the film's atom first); contacts within 1.17 times their covalent radii and 0.7 Å of both atoms' shortest: Zn–O 2.4 per nm² at 2.06 Å", "structure": {"cell_A": [[5.059, 0.0, 0.0], [0.0, 8.244, 0.0], [0.0, 0.0, 53.76]], "symbols": "O Se O O O Se Se O O O Se O O Se O O O Se Se O O O Se O O Se O O O Se Se O O O Se O O Se O O O Se Se O O O Se O O Se O O O Se Se O O O Se O Zn O O O Ge Ge O O O Zn Zn O O O Ge Ge O O O Zn Zn O O O Ge Ge O O O Zn Zn O O O Ge Ge O O O Zn Zn O O O Ge Ge O O O Zn Zn O O O Ge Ge O O O Zn Zn O O O Ge Ge O O O Zn Zn O O O Ge Ge O O O Zn", "substrate_atoms": 60, "positions_from_the_learned_potential_A": [[5.04, 2.52, 6.65], [5.05, 2.3, 8.22], [1.25, 0.96, 8.41], [3.79, 0.95, 8.42], [2.54, 3.68, 8.58], [2.53, 5.26, 8.94], [2.52, 1.07, 9.64], [2.51, 7.72, 10.1], [3.81, 5.26, 10.19], [1.21, 5.24, 10.15], [5.05, 6.59, 10.33], [5.06, 1.47, 10.99], [0.01, 6.76, 11.94], [5.06, 1.72, 12.59], [1.27, 3.01, 12.66], [3.79, 3.02, 12.66], [2.53, 0.5, 12.94], [2.53, 7.13, 13.23], [2.53, 3.01, 13.95], [2.53, 4.62, 14.23], [3.79, 7.11, 14.52], [1.26, 7.11, 14.52], [0.0, 5.82, 14.53], [0.0, 2.7, 15.15], [0.0, 5.54, 16.15], [0.0, 2.42, 16.76], [1.26, 1.13, 16.78], [3.79, 1.13, 16.78], [2.53, 3.62, 17.07], [2.53, 5.24, 17.35], [2.53, 1.11, 18.07], [2.53, 7.74, 18.35], [3.79, 5.25, 18.64], [1.26, 5.25, 18.64], [0.0, 6.54, 18.66], [0.0, 1.42, 19.27], [0.0, 6.83, 20.27], [0.0, 1.7, 20.88], [1.26, 2.99, 20.9], [3.79, 2.99, 20.9], [2.53, 0.5, 21.19], [2.53, 7.13, 21.47], [2.53, 3.01, 22.19], [2.53, 4.61, 22.51], [3.79, 7.12, 22.77], [1.27, 7.12, 22.78], [5.06, 5.84, 22.78], [0.04, 2.72, 23.52], [5.05, 5.54, 24.39], [4.99, 2.67, 25.13], [1.1, 1.3, 25.47], [3.71, 1.39, 25.24], [2.45, 3.78, 25.51], [2.47, 5.4, 25.73], [2.5, 1.28, 26.56], [2.54, 7.91, 26.73], [3.76, 5.48, 26.98], [1.19, 5.49, 26.99], [5.0, 6.79, 26.75], [5.03, 7.55, 28.18], [0.22, 7.61, 47.11], [4.27, 0.91, 46.79], [1.7, 1.97, 46.8], [4.59, 3.46, 46.81], [2.68, 0.76, 45.83], [0.15, 2.09, 45.68], [3.56, 1.97, 44.68], [1.1, 0.83, 44.7], [3.33, 7.65, 44.64], [0.11, 7.6, 43.82], [2.71, 0.62, 42.96], [1.8, 2.16, 42.13], [4.21, 3.27, 42.13], [4.56, 0.56, 42.15], [0.15, 2.02, 41.22], [0.14, 7.48, 40.93], [1.02, 3.22, 40.01], [3.66, 2.11, 40.02], [0.79, 0.69, 39.99], [2.64, 0.64, 39.2], [0.18, 1.98, 38.31], [1.8, 7.66, 37.49], [4.21, 0.52, 37.49], [2.03, 1.94, 37.51], [2.68, 3.4, 36.57], [2.67, 0.61, 36.29], [1.02, 0.47, 35.37], [3.66, 7.6, 35.37], [3.32, 2.06, 35.35], [0.12, 2.0, 34.51], [0.18, 7.39, 33.62], [4.32, 0.7, 32.85], [1.73, 1.81, 32.8], [4.56, 3.23, 32.84], [2.68, 0.54, 31.82], [0.15, 1.86, 31.65], [3.61, 1.73, 30.69], [1.12, 0.63, 30.73], [3.33, 7.42, 30.75], [2.61, 3.27, 30.38], [2.75, 3.49, 47.11], [1.74, 5.03, 46.79], [4.23, 6.09, 46.8], [2.06, 7.58, 46.81], [0.15, 4.88, 45.83], [2.67, 6.21, 45.68], [1.03, 6.09, 44.68], [3.63, 4.95, 44.7], [0.8, 3.53, 44.64], [2.64, 3.48, 43.82], [0.18, 4.74, 42.96], [4.33, 6.28, 42.13], [1.68, 7.39, 42.13], [2.03, 4.68, 42.15], [2.68, 6.14, 41.22], [2.67, 3.35, 40.93], [3.55, 7.34, 40.01], [1.13, 6.23, 40.02], [3.32, 4.81, 39.99], [0.11, 4.77, 39.2], [2.71, 6.1, 38.31], [4.33, 3.53, 37.49], [1.68, 4.64, 37.49], [4.56, 6.06, 37.51], [0.15, 7.52, 36.57], [0.14, 4.73, 36.29], [3.55, 4.59, 35.37], [1.13, 3.48, 35.37], [0.79, 6.18, 35.35], [2.64, 6.13, 34.52], [2.73, 3.27, 33.66], [1.8, 4.78, 32.83], [4.24, 5.9, 32.84], [2.03, 7.35, 32.89], [0.15, 4.67, 31.82], [2.68, 6.0, 31.68], [1.08, 5.87, 30.75], [3.65, 4.79, 30.71], [0.77, 3.3, 30.68], [0.09, 7.37, 30.11]], "relaxed_positions_A": [[5.04, 2.52, 6.65], [5.05, 2.3, 8.22], [1.25, 0.96, 8.41], [3.79, 0.95, 8.42], [2.54, 3.68, 8.58], [2.53, 5.26, 8.94], [2.52, 1.07, 9.64], [2.51, 7.72, 10.1], [3.81, 5.26, 10.19], [1.21, 5.24, 10.15], [5.05, 6.59, 10.33], [5.06, 1.47, 10.99], [0.01, 6.76, 11.94], [5.06, 1.72, 12.59], [1.27, 3.01, 12.66], [3.79, 3.02, 12.66], [2.53, 0.5, 12.94], [2.53, 7.13, 13.23], [2.53, 3.01, 13.95], [2.53, 4.62, 14.23], [3.79, 7.11, 14.52], [1.26, 7.11, 14.52], [0.0, 5.82, 14.53], [0.0, 2.7, 15.15], [0.0, 5.54, 16.15], [0.0, 2.42, 16.76], [1.26, 1.13, 16.78], [3.79, 1.13, 16.78], [2.53, 3.62, 17.07], [2.53, 5.24, 17.35], [2.53, 1.11, 18.07], [2.53, 7.74, 18.35], [3.79, 5.25, 18.64], [1.26, 5.25, 18.64], [0.0, 6.54, 18.66], [0.0, 1.42, 19.27], [0.0, 6.83, 20.27], [0.0, 1.7, 20.88], [1.26, 2.99, 20.9], [3.79, 2.99, 20.9], [2.53, 0.5, 21.19], [2.53, 7.13, 21.47], [2.53, 3.01, 22.19], [2.53, 4.61, 22.48], [3.8, 7.12, 22.75], [1.27, 7.11, 22.75], [5.06, 5.82, 22.76], [0.05, 2.72, 23.49], [5.05, 5.51, 24.36], [5.02, 2.65, 25.12], [1.13, 1.3, 25.43], [3.73, 1.38, 25.21], [2.46, 3.76, 25.47], [2.48, 5.38, 25.75], [2.52, 1.27, 26.55], [2.55, 7.91, 26.7], [3.78, 5.43, 26.97], [1.21, 5.45, 26.98], [5.01, 6.77, 26.77], [5.04, 7.54, 28.17], [0.23, 7.63, 47.06], [4.28, 0.93, 46.74], [1.71, 1.99, 46.75], [4.6, 3.48, 46.76], [2.69, 0.78, 45.78], [0.15, 2.11, 45.63], [3.57, 1.99, 44.63], [1.11, 0.85, 44.65], [3.34, 7.67, 44.59], [0.12, 7.62, 43.77], [2.72, 0.64, 42.9], [1.81, 2.18, 42.08], [4.22, 3.29, 42.08], [4.56, 0.59, 42.1], [0.16, 2.05, 41.16], [0.15, 7.5, 40.88], [1.03, 3.24, 39.96], [3.67, 2.13, 39.96], [0.8, 0.71, 39.94], [2.64, 0.67, 39.15], [0.19, 2.01, 38.26], [1.81, 7.68, 37.44], [4.22, 0.55, 37.44], [2.04, 1.96, 37.46], [2.69, 3.42, 36.52], [2.68, 0.63, 36.23], [1.03, 0.49, 35.32], [3.67, 7.62, 35.32], [3.33, 2.08, 35.3], [0.12, 2.03, 34.5], [0.17, 7.4, 33.6], [4.32, 0.69, 32.77], [1.73, 1.82, 32.74], [4.55, 3.23, 32.79], [2.68, 0.54, 31.77], [0.14, 1.87, 31.62], [3.61, 1.73, 30.63], [1.12, 0.66, 30.66], [3.3, 7.42, 30.66], [2.6, 3.28, 30.44], [2.76, 3.51, 47.06], [1.75, 5.05, 46.74], [4.24, 6.11, 46.75], [2.07, 7.6, 46.76], [0.16, 4.9, 45.78], [2.68, 6.23, 45.63], [1.04, 6.11, 44.63], [3.64, 4.97, 44.65], [0.81, 3.55, 44.59], [2.65, 3.5, 43.77], [0.19, 4.76, 42.9], [4.34, 6.31, 42.08], [1.69, 7.41, 42.08], [2.04, 4.71, 42.1], [2.69, 6.17, 41.16], [2.68, 3.38, 40.88], [3.56, 7.36, 39.96], [1.14, 6.25, 39.96], [3.33, 4.83, 39.94], [0.12, 4.79, 39.15], [2.72, 6.13, 38.26], [4.34, 3.56, 37.44], [1.69, 4.67, 37.44], [4.56, 6.08, 37.46], [0.16, 7.54, 36.52], [0.15, 4.75, 36.23], [3.56, 4.62, 35.32], [1.14, 3.5, 35.32], [0.8, 6.21, 35.3], [2.65, 6.16, 34.51], [2.71, 3.28, 33.63], [1.79, 4.78, 32.76], [4.24, 5.92, 32.77], [2.02, 7.36, 32.82], [0.15, 4.68, 31.77], [2.67, 6.01, 31.64], [1.09, 5.86, 30.67], [3.66, 4.81, 30.64], [0.75, 3.3, 30.62], [0.08, 7.38, 30.22]], "largest_force_eV_per_A": 0.073}, "run_times": ["structure search with the learned potential PET-MAD and D3 (140 atoms): 742 s on 16 vCPUs (AMD EPYC).", "r²SCAN+rVV10 potentials and edges of a bulk crystal in our DFT code, 2 runs (10 to 24 atoms): 5 to 6 s each on 16 vCPUs (AMD EPYC).", "HSE06 band edges of a bulk crystal in our DFT code, 2 runs (10 to 24 atoms): 14 to 26 s each on 16 vCPUs (AMD EPYC, Intel Xeon).", "r²SCAN+rVV10 relaxation of a slab in our DFT code, 3 runs (60 to 140 atoms): 73 to 515 s each on 16 vCPUs (AMD EPYC).", "r²SCAN+rVV10 single point of a slab in our DFT code, 3 runs (60 to 140 atoms): 32 to 231 s each on 16 vCPUs (AMD EPYC, Intel Xeon)."]}